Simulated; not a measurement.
{"series": "Local modes of As_N–P_N in wurtzite GaN, by charge", "what_changes": "the charge", "about": "These values are gathered from the members' own records, and the series may have further members that aren't given here. A pair of members is compared in the methods that have both. The methods disagree on it if two put it in opposite orders, each by more than any stated margin, and it's otherwise too close to tell if one is within that margin. Signs are counted likewise. A percentage is null where the mean size is within the margin. Agreement between methods doesn't show that they're right.", "quantities": [{"quantity": "the harmonic wavenumber of the highest local vibrational mode of the defect's light atoms and their neighbours, in cm⁻¹", "methods_and_checks": ["Plane-wave PAW DFT in VASP, by finite displacements, in cells of 64 to 224 sites. Each method relaxes the defect itself, on one fixed lattice. A mode counts as local only outside the host's phonon bands, so a defect with none may still vibrate faster than one whose mode lies in a gap between them. Another method's value is for the mode that is highest in r²SCAN, though it may not be that method's own highest. It's r²SCAN's value times their ratio, which may be from a smaller cell or fewer k-points. A small v is a vacancy. For modes of heavier atoms, r²SCAN passed a check against 45 measured lines in semiconductors, with none in an oxide. It found no mode for one. Its harmonic values of the rest were 2.0% off on average and 9% at worst, and its changes between defects in one host were 8% off, with the right sign in 269 of the 270 that were over 3%. HSE06 was about 2% off, and PBEsol and RPBE 3 to 4% too low."], "members": [{"member": "0", "note": "In r²SCAN it lies in the gap between the host's phonon bands, from 342 to 538 cm⁻¹. The light atom with the largest share is P (74%), which is nearest to Ga at 2.18 Å and Ga at 2.19 Å.", "r²SCAN": 494.0, "HSE06": 494.0, "PBEsol": 479.0, "RPBE": 488.0}, {"member": "+1", "note": "In r²SCAN it lies in the gap between the host's phonon bands, from 342 to 538 cm⁻¹. The light atom with the largest share is P (76%), which is nearest to Ga at 2.21 Å and Ga at 2.22 Å.", "r²SCAN": 476.0, "HSE06": 474.0, "PBEsol": 464.0, "RPBE": 472.0}, {"member": "+2", "note": "In r²SCAN it lies in the gap between the host's phonon bands, from 342 to 538 cm⁻¹. The light atom with the largest share is P (74%), which is nearest to Ga at 2.25 Å and Ga at 2.25 Å.", "r²SCAN": 462.0, "HSE06": 464.0, "PBEsol": 449.0, "RPBE": 457.0}], "agreement": {"margin": 10.0, "all methods": {"on_each_member's_sign": {"agree": 3, "disagree": 0}, "on_each_pair's_order": {"agree": 2, "disagree": 0, "too_close_to_tell": 1}}, "HSE06 against r²SCAN": {"on_each_member's_sign": {"agree": 3, "disagree": 0}, "on_each_pair's_order": {"agree": 2, "disagree": 0, "too_close_to_tell": 1}, "mean_difference": 0.0, "mean_absolute_difference_as_percent_of_the_mean_size": 0.3, "mean_absolute_difference_in_changes_between_members_as_percent_of_their_mean_size": 12.5}, "PBEsol against r²SCAN": {"on_each_member's_sign": {"agree": 3, "disagree": 0}, "on_each_pair's_order": {"agree": 3, "disagree": 0}, "mean_difference": -13.3, "mean_absolute_difference_as_percent_of_the_mean_size": 2.8, "mean_absolute_difference_in_changes_between_members_as_percent_of_their_mean_size": 9.4}, "RPBE against r²SCAN": {"on_each_member's_sign": {"agree": 3, "disagree": 0}, "on_each_pair's_order": {"agree": 3, "disagree": 0}, "mean_difference": -5.0, "mean_absolute_difference_as_percent_of_the_mean_size": 1.0, "mean_absolute_difference_in_changes_between_members_as_percent_of_their_mean_size": 6.2}}}]}